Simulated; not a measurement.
{"series": "The ideal strength of hcp crystals in tension along [2 -1 -1 3]", "what_changes": "the crystal", "about": "These values are gathered from the members' own records, and the series may have further members that aren't given here. A pair of members is compared in the methods that have both. The methods disagree on it if two put it in opposite orders, each by more than any stated margin, and it's otherwise too close to tell if one is within that margin. Signs are counted likewise. A percentage is null where the mean size is within the margin. Agreement between methods doesn't show that they're right.", "quantities": [{"quantity": "the peak stress, in GPa", "methods_and_checks": ["The ideal strength is the first peak of the true stress against the engineering strain, along a path that keeps the cell's periodicity and the symmetry that the load leaves. It is an upper bound for a crystal with no defects, and real ones usually fail far below it. Each functional followed its own path in VASP 6.6.1 (a patched build). On the cases calculated so far, the main method missed its check against published measurements, most of them taken from abstracts or at second hand: the limit in tension should be at least the strength of the best whiskers, nanowires and sheets, and was 2.4 times that at the median of 31 axes. But it was over 10% below in 5, mostly fcc metals along [1 1 0], whose measurements are themselves doubtful. Over all, the order was right in 84% of the pairs whose measurements differ by over 30%."], "members": [{"member": "hcp Co", "note": "In PBEsol the path becomes unstable at very roughly 7.9% strain and 18.2 GPa, which is 90% of its highest stress, by a long elastic wave that runs along about (1, 0, 0) in x, y and z and moves the atoms along (0, -0.8, -0.6). The tests place it only between 17.7 and 19.1 GPa. Beyond that the crystal would leave this path. It may fail there, or turn into a less symmetric form that carries more, which wasn't followed. r²SCAN wrongly puts hcp Co 33 meV an atom above fcc, and in it the basal planes gain about 4 meV an atom by pairing up, even with no load. Where the load's symmetry allows, its path falls into that form, so an early peak of its own is probably the functional's fault.", "PBEsol": 20.1, "r2SCAN": 12.1, "RPBE": 15.5}, {"member": "hcp Ru", "note": "In r²SCAN the path becomes unstable at about 5.2% strain and 22.4 GPa, which is 70% of its highest stress, by a soft phonon at q = (0, 0.5, 0). Beyond that the crystal would leave this path. It may fail there, or turn into a less symmetric form that carries more, which wasn't followed.", "r2SCAN": 32.1, "PBEsol": 33.5, "RPBE": 28.5}], "agreement": {"margin": 0.2, "all methods": {"on_each_member's_sign": {"agree": 2, "disagree": 0}, "on_each_pair's_order": {"agree": 1, "disagree": 0}}, "r2SCAN against PBEsol": {"on_each_member's_sign": {"agree": 2, "disagree": 0}, "on_each_pair's_order": {"agree": 1, "disagree": 0}, "mean_difference": -4.7, "mean_absolute_difference_as_percent_of_the_mean_size": 17.5, "mean_absolute_difference_in_changes_between_members_as_percent_of_their_mean_size": 49.3}, "RPBE against PBEsol": {"on_each_member's_sign": {"agree": 2, "disagree": 0}, "on_each_pair's_order": {"agree": 1, "disagree": 0}, "mean_difference": -4.8, "mean_absolute_difference_as_percent_of_the_mean_size": 17.9, "mean_absolute_difference_in_changes_between_members_as_percent_of_their_mean_size": 3.0}}}, {"quantity": "the strain at the peak, in per cent", "methods_and_checks": ["The ideal strength is the first peak of the true stress against the engineering strain, along a path that keeps the cell's periodicity and the symmetry that the load leaves. It is an upper bound for a crystal with no defects, and real ones usually fail far below it. Each functional followed its own path in VASP 6.6.1 (a patched build). On the cases calculated so far, the main method missed its check against published measurements, most of them taken from abstracts or at second hand: the limit in tension should be at least the strength of the best whiskers, nanowires and sheets, and was 2.4 times that at the median of 31 axes. But it was over 10% below in 5, mostly fcc metals along [1 1 0], whose measurements are themselves doubtful. Over all, the order was right in 84% of the pairs whose measurements differ by over 30%."], "members": [{"member": "hcp Co", "note": "In PBEsol the path becomes unstable at very roughly 7.9% strain and 18.2 GPa, which is 90% of its highest stress, by a long elastic wave that runs along about (1, 0, 0) in x, y and z and moves the atoms along (0, -0.8, -0.6). The tests place it only between 17.7 and 19.1 GPa. Beyond that the crystal would leave this path. It may fail there, or turn into a less symmetric form that carries more, which wasn't followed. r²SCAN wrongly puts hcp Co 33 meV an atom above fcc, and in it the basal planes gain about 4 meV an atom by pairing up, even with no load. Where the load's symmetry allows, its path falls into that form, so an early peak of its own is probably the functional's fault.", "PBEsol": 10.6, "r2SCAN": 7.0, "RPBE": 10.0}, {"member": "hcp Ru", "note": "In r²SCAN the path becomes unstable at about 5.2% strain and 22.4 GPa, which is 70% of its highest stress, by a soft phonon at q = (0, 0.5, 0). Beyond that the crystal would leave this path. It may fail there, or turn into a less symmetric form that carries more, which wasn't followed.", "r2SCAN": 11.1, "PBEsol": 11.3, "RPBE": 11.1}], "agreement": {"margin": 2.0, "all methods": {"on_each_member's_sign": {"agree": 2, "disagree": 0}, "on_each_pair's_order": {"agree": 0, "disagree": 0, "too_close_to_tell": 1}}, "r2SCAN against PBEsol": {"on_each_member's_sign": {"agree": 2, "disagree": 0}, "on_each_pair's_order": {"agree": 0, "disagree": 0, "too_close_to_tell": 1}, "mean_difference": -1.9, "mean_absolute_difference_as_percent_of_the_mean_size": 17.4, "mean_absolute_difference_in_changes_between_members_as_percent_of_their_mean_size": null}, "RPBE against PBEsol": {"on_each_member's_sign": {"agree": 2, "disagree": 0}, "on_each_pair's_order": {"agree": 0, "disagree": 0, "too_close_to_tell": 1}, "mean_difference": -0.4, "mean_absolute_difference_as_percent_of_the_mean_size": 3.7, "mean_absolute_difference_in_changes_between_members_as_percent_of_their_mean_size": null}}}]}